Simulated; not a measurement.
{"material": "Fm-3m Rh(100) on F-43m CdS(100)", "family": "metals on semiconductors and insulators", "design": {"substrate": "CdS F-43m", "film": "Rh", "fit": 1}, "method": "One abrupt interface between two stoichiometric slabs in vacuum, at 0 K, with the film strained to the substrate. Indices are on the axes of each space group's standard setting. Each crystal was relaxed beforehand in r²SCAN+rVV10 in VASP. The learned potential PET-MAD ranked its faces and endings, and with D3 chose the arrangement, and but for magnetic metals and some other magnets set the film's thinning and inner displacements and each slab's far face, which DFT holds as they are. r²SCAN+rVV10 in our DFT code (PAW, 480 eV, dipole correction) relaxed up to 6 Å on each side of the interface, and the same atoms of each slab alone, for up to three pairs of endings. The values are those of the pair with the highest work of separation less the cost of its two cuts, which is the potential's less what the bare slabs gain in DFT. Band edges are those of the unstrained bulk crystals in HSE06, plus any spin–orbit shift from r²SCAN in VASP, lined up by the atoms' potentials in each slab's middle, and followed to the interface along any field there.", "check_against_measurements": {"summary": "The barriers were compared with published measurements on 249 pairs, whatever face was measured and with a pair's two barriers related by its measured gap, and were 0.45 eV off for electrons and 0.53 for holes (root mean square), with the largest misses on wide gaps. Their differences between two substrates under one metal beat predicting none, though for electrons only narrowly without the gaps of over 5 eV, but those between two metals on one substrate didn't: they were 0.44 eV off against 0.38, though 70% of those measured at 0.2 eV or more had the right sign. The works were compared with those of 62 pairs, mostly from liquid drops on ceramics or glass and then raised by 28% (the median by which the solid metals' calculated surface energies exceed their liquids' measured surface tensions), and were 0.76 J/m² too high on average, most of all on nitrides, SiC and diamond, and their differences were worse than predicting none (1.04 against 0.54 J/m²). The dipole is unchecked. Where two metals' barriers were calculated to differ by 0.65 eV or more, the measured difference was typically a third of that, so a ranking of metals is the calculation's, and may not hold in real contacts. The 25 electron barriers that were calculated at 0.6 eV or less, with 1.5 eV or more for holes, were 0.5 eV too low on average. About a fifth of the library was added after this comparison: most of its magnets, ordered alloys and semimetals, every crystal of over 24 atoms, and those with Pr, Nd or a noble gas. Eleven electron barriers with those metals, seven of them Cr's, were then 0.77 eV off, or 0.43 without Cr on BN, which was 2.2 eV too low. Three more were stopped unfinished.", "properties": {"electron barrier": {"bar": "missed, with an error in a change of substrate of 0.63 eV, against a bar of 0.40 and 1.31 for predicting no change", "least_change_taken_as_resolved": "0.65 eV"}, "hole barrier": {"bar": "missed, with an error in a change of substrate of 0.80 eV, against a bar of 0.40 and 1.71 for predicting no change", "least_change_taken_as_resolved": "0.8 eV"}}, "failed": {"a barrier's change between two metals on one substrate": "an error of 0.44 eV, against a bar of 0.40 and 0.38 for predicting no change", "work of separation": "an error in a change of 1.04 J/m², against a bar of 0.45 and 0.54 for predicting no change"}}, "known_limit": "Against measurements of liquid metals on crystals with a gap, this method's works of separation did worse than predicting no change. They are those of ideal, clean faces, and can be many times the measured ones, above all on diamond, SiC and nitrides. Our DFT code often warns that a k-mesh, which is shifted off Γ, lacks the crystal's symmetry. For 107 bulk crystals with that warning, the HSE06 gaps were within 0.1 eV of VASP's. Its effect on the slabs is untested.", "warnings": ["Nothing tests how far the two crystals would react in time, or whether this interface could be grown. Other faces, endings or oxygen contents can give very different values."], "caution": "Some of these results are doubtful; see the notes after them.", "substrate": {"formula": "CdS", "space_group": "F-43m", "lattice_lengths_A": [5.862, 5.862, 5.862], "face": "(100)", "cells_in_the_ending": 2, "outer_planes_before_relaxing": "S, Cd₂ at 1.5 Å, S₂ at 2.9 Å", "on_the_relaxed_bare_face": "each element's outermost atom lies at a depth of 0.0 Å for S and 1.7 Å for Cd", "hse06_gap_eV": 2.11, "r2scan_rvv10_gap_without_spin_orbit_coupling_eV": 1.5, "spin_orbit_coupling_included": true, "bare_ionisation_energy_eV": 7.8, "bare_electron_affinity_eV": 5.69}, "film": {"formula": "Rh", "space_group": "Fm-3m", "lattice_lengths_A": [3.795, 3.795, 3.795], "face": "(100)", "cells_in_the_ending": 1, "outer_planes_before_relaxing": "Rh, Rh at 1.9 Å", "note": "The lattice lengths are the unstrained crystal's, and the bare levels the strained film's.", "bare_work_function_eV": 5.19}, "fit": "5 cells of Rh(100) on 2 of CdS(100), with [031] along [001], in 34.4 Å² and 67 atoms; the film is strained by −2.3% and −2.3% in the plane and +2.1% along its normal", "values": {"electron_barrier_eV": 0.86, "hole_barrier_eV": 1.25, "work_of_separation_J_per_m2": 2.85, "shortest_distance_across_A": 2.29, "interface_dipole_eV": -1.36}, "standard_errors": {}, "definitions": {"electron_barrier_eV": "The substrate's conduction edge less the Fermi level.", "hole_barrier_eV": "The Fermi level less the substrate's valence edge.", "work_of_separation_J_per_m2": "The energy to part the interface into two relaxed slabs, with the film still strained.", "shortest_distance_across_A": "The shortest distance between an atom of the substrate and one of the film.", "interface_dipole_eV": "How far joining raises the film's levels against the substrate's, from where a common vacuum level puts them."}, "search": ["the learned potential PET-MAD, with D3's dispersion, relaxed 32 placings of 2 pairs of endings, and has a work of separation of 2.78 J/m² for this one", "CdS(100) is made neutral by a partly filled outer plane, and ends, before relaxing and in 2 cells of its face, in S, Cd₂ at 1.5 Å, S₂ at 2.9 Å"], "other_endings": ["in the same DFT with CdS ending in Cd, S₂ at 1.5 Å, Cd₂ at 2.9 Å, which ranks 0.29 J/m² behind: electron barrier −0.21 eV, hole barrier 2.32 eV, dipole +1.30 eV and work of separation 2.25 J/m², with a bare ionisation energy of 6.21 eV for CdS and Rh–S nearest across (its joined cell's furthest atom, of Cd, moved 2.73 Å; less sure, for charge in r²SCAN's own bands, a negative barrier, a rearranged joined cell and a rearranged bare slab)"], "bonding": "shortest distance across 2.29 Å (Rh–S, the film's atom first); contacts within 1.17 times their covalent radii and 0.7 Å of both atoms' shortest: Rh–S 11.6 per nm² at 2.29–2.37 Å, Rh–Cd 17.5 per nm² at 2.70–2.98 Å", "structure": {"cell_A": [[4.145, 4.145, 0.0], [-4.145, 4.145, 0.0], [0.0, 0.0, 50.4]], "symbols": "S Cd Cd S S Cd Cd S S Cd Cd S S Cd Cd S S Cd Cd S S Cd Cd S S Cd Cd S S Cd Cd S Rh Rh Rh Rh Rh Rh Rh Rh Rh Rh Rh Rh Rh Rh Rh Rh Rh Rh Rh Rh Rh Rh Rh Rh Rh Rh Rh Rh Rh Rh Rh Rh Rh Rh Rh", "substrate_atoms": 32, "positions_from_the_learned_potential_A": [[1.97, 4.14, 7.21], [2.1, 2.54, 8.97], [2.1, 5.75, 8.95], [0.01, 2.07, 10.37], [0.02, 6.22, 10.37], [-4.13, 4.14, 11.84], [-0.02, 4.15, 11.84], [2.07, 4.15, 13.3], [-2.07, 4.15, 13.3], [-2.07, 6.22, 14.76], [-2.07, 2.07, 14.76], [-0.0, 2.07, 16.23], [-0.0, 6.22, 16.23], [-4.15, 4.15, 17.69], [0.0, 4.15, 17.69], [2.07, 4.15, 19.16], [-2.07, 4.15, 19.16], [2.07, 2.07, 20.62], [-2.07, 2.07, 20.62], [-0.0, 2.07, 22.09], [-0.0, 6.22, 22.09], [-4.15, 4.15, 23.55], [0.0, 4.15, 23.55], [2.07, 4.15, 25.02], [-2.07, 4.15, 25.02], [-2.06, 6.18, 26.49], [-2.1, 2.11, 26.47], [-0.02, 2.09, 27.91], [0.01, 6.17, 27.97], [3.59, 4.12, 29.3], [0.57, 4.04, 29.47], [-2.04, 4.73, 30.36], [2.18, 4.76, 43.19], [1.35, 6.42, 41.32], [-3.63, 3.94, 39.4], [1.34, 6.42, 37.47], [-3.62, 3.93, 35.54], [1.35, 6.41, 33.62], [-3.64, 3.92, 31.78], [-3.63, 3.93, 43.19], [-0.31, 1.45, 41.32], [-1.14, 3.11, 39.4], [-0.31, 1.45, 37.47], [-1.13, 3.11, 35.54], [-0.31, 1.45, 33.61], [-1.14, 3.07, 31.7], [1.35, 2.28, 43.19], [0.52, 3.93, 41.32], [-0.31, 5.6, 39.4], [0.52, 3.94, 37.47], [-0.32, 5.61, 35.54], [0.51, 3.93, 33.6], [-0.29, 5.61, 31.7], [-0.31, 5.59, 43.19], [3.0, 3.11, 41.32], [2.17, 4.77, 39.4], [3.0, 3.11, 37.47], [2.17, 4.76, 35.52], [2.99, 3.11, 33.61], [2.19, 4.77, 31.7], [-1.14, 3.11, 43.19], [-1.97, 4.76, 41.32], [1.35, 2.28, 39.4], [-1.97, 4.77, 37.47], [1.33, 2.27, 35.55], [-1.96, 4.77, 33.64], [1.34, 2.31, 31.66]], "relaxed_positions_A": [[1.97, 4.14, 7.21], [2.1, 2.54, 8.97], [2.1, 5.75, 8.95], [0.01, 2.07, 10.37], [0.02, 6.22, 10.37], [-4.13, 4.14, 11.84], [-0.02, 4.15, 11.84], [2.07, 4.15, 13.3], [-2.07, 4.15, 13.3], [-2.07, 6.22, 14.76], [-2.07, 2.07, 14.76], [0.0, 2.07, 16.23], [0.0, 6.22, 16.23], [-4.15, 4.15, 17.69], [0.0, 4.15, 17.69], [2.07, 4.15, 19.16], [-2.07, 4.15, 19.16], [2.07, 2.07, 20.62], [-2.07, 2.07, 20.62], [0.0, 2.07, 22.09], [0.0, 6.22, 22.09], [-4.15, 4.15, 23.55], [0.0, 4.15, 23.55], [2.07, 4.15, 25.02], [-2.07, 4.15, 25.02], [-2.05, 6.18, 26.48], [-2.1, 2.11, 26.46], [-0.02, 2.09, 27.9], [0.02, 6.17, 27.96], [3.58, 4.13, 29.29], [0.57, 4.04, 29.47], [-2.04, 4.74, 30.36], [2.17, 4.76, 43.22], [1.34, 6.42, 41.35], [-3.63, 3.93, 39.42], [1.34, 6.42, 37.49], [-3.63, 3.93, 35.56], [1.34, 6.4, 33.63], [-3.65, 3.91, 31.76], [-3.63, 3.93, 43.22], [-0.31, 1.44, 41.35], [-1.14, 3.1, 39.42], [-0.32, 1.44, 37.49], [-1.14, 3.1, 35.56], [-0.33, 1.45, 33.63], [-1.14, 3.07, 31.71], [1.35, 2.27, 43.22], [0.51, 3.93, 41.35], [-0.31, 5.59, 39.42], [0.51, 3.93, 37.49], [-0.31, 5.59, 35.56], [0.52, 3.93, 33.63], [-0.3, 5.59, 31.73], [-0.31, 5.59, 43.22], [3.0, 3.1, 41.35], [2.17, 4.76, 39.42], [3.0, 3.1, 37.49], [2.17, 4.76, 35.55], [3.0, 3.11, 33.64], [2.18, 4.76, 31.69], [-1.14, 3.1, 43.22], [-1.97, 4.76, 41.35], [1.34, 2.27, 39.42], [-1.97, 4.76, 37.49], [1.34, 2.27, 35.56], [-1.97, 4.76, 33.65], [1.34, 2.3, 31.71]], "largest_force_eV_per_A": 0.052}, "notes_on_the_results": {"warnings": ["CdS's bare levels, and so the dipole, are those of its partly filled plane, and may be far from a real surface's. So may the line-up, where the crystals hardly bond."]}, "run_times": ["structure search with the learned potential PET-MAD and D3 (67 atoms): 198 s on 16 vCPUs (AMD EPYC).", "r²SCAN+rVV10 potentials and edges of a bulk crystal in our DFT code (2 atoms): 13 s on 16 vCPUs (Intel Xeon).", "HSE06 band edges of a bulk crystal in our DFT code (2 atoms): 7 s on 16 vCPUs (Intel Xeon).", "r²SCAN+rVV10 relaxation of a slab in our DFT code, 5 runs (32 to 67 atoms): 29 to 407 s each on 16 vCPUs (AMD EPYC, Intel Xeon).", "r²SCAN+rVV10 single point of a slab in our DFT code, 5 runs (32 to 67 atoms): 34 to 549 s each on 16 vCPUs (AMD EPYC, Intel Xeon)."]}